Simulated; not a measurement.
{"formula": "FrRbCu2Te2", "space_group": "Cm", "property": "effective masses", "method": {"name": "r²SCAN+rVV10 without spin–orbit coupling or phonons, as the bare bands' conductivity masses, averaged over each edge's carriers at 300 K", "program": "The DFT code and BoltzTraP2 26.3.1"}, "notes": ["A carrier's mass is the harmonic mean over directions.", "The distance to the next band is the least at one k-point, among the states within 0.1 eV of the edge.", "Coordinates of k are in the reciprocal axes of the conventional cell.", "The remaining notes are on the crystal's structure and ground state.", "Nearly all the compounds of Fr from which the hull is built are copies of like elements' compounds, so a missing competing phase is likelier than usual.", "r²SCAN+rVV10 puts Cu's and Ag's filled d levels too high, so such a compound's gap is typically 0.6 to 1.1 eV too narrow, and can close."], "caution": "Some of these results are doubtful; see the notes after them.", "structure": {"cell": {"a": 14.291, "b": 4.354, "c": 6.668, "beta": 102.93}, "sites": [["Fr", "2a", 0, 0, 0], ["Rb", "2a", 0.1946, 0, 0.5993], ["Cu", "2a", 0.3133, 0, 0.2176], ["Cu", "2a", 0.8784, 0, 0.379], ["Te", "2a", 0.4671, 0, 0.5148], ["Te", "2a", 0.7273, 0, 0.0753]], "relaxed_in": "r²SCAN+rVV10", "starting_structure": "a guess, made by putting other elements into another crystal's structure, with its cell estimated from like compounds, by learned potentials and a fit to DFT's volumes"}, "values": {"electron_mass_mₑ": 0.28, "electron_masses_by_direction_mₑ": {"at 7° from [10−1]": 0.34, "across that direction": 0.26}, "electron_density_of_states_mass_mₑ": 0.26, "effective_density_of_conduction_states_at_300_K_per_cm3": 3.4e+18, "conduction_bottom_at": "Γ", "distance_to_the_next_conduction_band_eV": 0.33, "hole_mass_mₑ": 0.49, "hole_masses_by_direction_mₑ": {"along b": 0.17, "at 3° from the normal to the ab plane": 10, "at 3° from a": 18}, "hole_density_of_states_mass_mₑ": 2.1, "effective_density_of_valence_states_at_300_K_per_cm3": 7.6e+19, "valence_top_at": "zone-boundary point k = (1, 0, 0)", "distance_to_the_next_valence_band_eV": 0.68}, "ground_state": {"method": "r²SCAN+rVV10", "program": "dft", "energy_above_hull_meV_per_atom": 11, "magnetic_order": "none"}, "notes_on_the_results": {"notes": ["The gap of these bands, 0.72 eV, is well under HSE06's with spin–orbit coupling, 1.24, so a light band's mass is probably too light."], "on_the_method": {"known_error": "These bands' gap is far from HSE06's, which our tests don't cover, and a light band's mass can then be off by a factor of two or more."}}, "run_times": {"this_property": ["r²SCAN+rVV10 single point with band energies, 2 runs (6 atoms, 135 k-points): 1.7 min (bands at 75 k-points) and 1.7 min (bands at 72 k-points) on 4 vCPUs (Intel Xeon).", "r²SCAN+rVV10 single point with band energies, 4 runs (6 atoms, 135 k-points): from 38 s (bands at 320 k-points) to 67 s (bands at 255 k-points) on 16 vCPUs (Intel Xeon), summing to 3.3 min.", "BoltzTraP2, band interpolation and Boltzmann transport (6 atoms, 3 bands, 577 irreducible k-points): 21 s on 4 vCPUs (AMD EPYC).", "Together these used 68 vCPU-minutes."]}}